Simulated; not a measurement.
{"formula": "KAgS2O7", "space_group": "P-1", "property": "orbital make-up of the electronic states", "method": {"name": "r²SCAN, with Löwdin's projections of the states", "program": "our DFT code", "known_error": "In our tests on 61 crystals, our DFT code and VASP agreed within 0.05 eV on a centre and 1 point on a share nine times in ten, but another choice of orbitals often changes a share by 10 to 60% of itself, and typically moves a centre by 0.1 eV, or by 0.3 for an early metal's d and 0.7 for a metal's p."}, "notes": ["Our DFT code projects the states on free atoms' orbitals, made orthogonal by Löwdin's method, and our own script averages over energy, so counts and shares are approximate.", "A shell's centre is the mean energy of the middle 80% of its filled states, over all its element's atoms, and its marks are the means around their 10% and 90% points. Its count includes its share of the bonds, so a formally empty shell has one too.", "What a shell has below the lowest energy that is counted, as in the 2s bands of N, O and F, is left out, so its count can be short.", "Energies are from the valence-band top, and states are counted down to −12 eV, or −17 for K 3p. A shell may have gaps between its marks, so its centre is a mean and needn't be a level. Weight in a distant band can pull a mark far out, and the centre too.", "The shares of the highest filled and the lowest empty state are means over any states that are degenerate with them. Those within 0.3 eV can differ, since a flatter band nearby can outweigh that state.", "The remaining notes are on the crystal's structure and ground state.", "r²SCAN puts Cu's and Ag's filled d levels too high, so such a compound's gap is typically 0.8 to 1.5 eV too narrow, and can close."], "caution": "Some of these results are doubtful; see the notes after them.", "values": {"filled_shells": {"K 3p": {"electrons_per_atom": 6.0, "centre_eV": -11.87, "lower_mark_eV": -12.0, "upper_mark_eV": -11.8}, "Ag 4d": {"electrons_per_atom": 9.9, "centre_eV": -1.05, "lower_mark_eV": -2.7, "upper_mark_eV": -0.3}, "S 3p": {"electrons_per_atom": 1.2, "centre_eV": -6.85, "lower_mark_eV": -8.7, "upper_mark_eV": -4.0}, "O 2p": {"electrons_per_atom": 4.8, "centre_eV": -4.02, "lower_mark_eV": -7.6, "upper_mark_eV": -1.6}}, "shares_within_0.3_eV_of_the_valence_band_top_percent": {"Ag 4d": 74, "O 2p": 23, "the rest": 3}, "shares_within_0.3_eV_of_the_conduction_band_bottom_percent": {"O 2p": 5, "S 3p": 2, "Ag 4d": 1, "the rest": 92}, "shares_of_the_highest_filled_state_percent": {"Ag 4d": 72, "O 2p": 25, "the rest": 3}, "shares_of_the_lowest_empty_state_percent": {"O 2p": 3, "S 3p": 2, "Ag 4d": 1, "the rest": 94}}, "structure": {"cell": {"a": 6.049, "b": 7.298, "c": 7.278, "alpha": 98.74, "beta": 90.51, "gamma": 97.18}, "sites": [["K", "2i", 0.2071, 0.2812, 0.4386], ["Ag", "2i", 0.191, 0.1358, 0.9212], ["S", "2i", 0.2808, 0.6625, 0.8924], ["S", "2i", 0.2999, 0.7792, 0.3007], ["O", "2i", 0.1067, 0.7799, 0.8687], ["O", "2i", 0.134, 0.9059, 0.2873], ["O", "2i", 0.2341, 0.4738, 0.7962], ["O", "2i", 0.2694, 0.6244, 0.1093], ["O", "2i", 0.2529, 0.6578, 0.4386], ["O", "2i", 0.4728, 0.1294, 0.6925], ["O", "2i", 0.5029, 0.7553, 0.8687]], "relaxed_in": "r²SCAN", "starting_structure": "a guess, made by putting other elements into another crystal's structure, and relaxing or resizing it with learned potentials"}, "ground_state": {"method": "r²SCAN", "program": "our DFT code", "energy_above_hull_meV_per_atom": 0, "magnetic_order": "none"}, "notes_on_the_results": {"notes": ["The highest energy at which K 3p holds most of the states is −11.72 eV, and the next band begins 2.00 eV above that.", "The rest of the states lies in shells that aren't named, such as most elements' outer s, or in no orbital, as between the atoms. At the conduction-band bottom it is so large that the named shells are a poor description. Most metals' empty p shells aren't projected on, so their neighbours' counts and shares take in part of that weight."]}, "run_times": {"this_property": ["Our DFT code, r²SCAN single point with density of states (22 atoms, 80 k-points, 640-point k-mesh for the density of states): 93 s on 16 vCPUs (Intel Xeon)."]}}